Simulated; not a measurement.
{"property": "nucleation of a metal on a surface: a small cluster, flat against heaped", "metal": "Ti", "atoms": 4, "substrate": "bare TiC(100)", "series": ["Ti clusters on bare TiC(100), by the number of atoms", "Clusters of 4 atoms on bare TiC(100), by the metal", "Clusters of 4 Ti atoms, by the substrate"], "slab": "The slab was cut from the bulk crystal, with 4 atomic layers. The lowest 2 are held at the bulk's places. Its cell has 104 atoms. ", "method": "Plane-wave PAW DFT, with a dipole correction, a 3×3 k-mesh and 0.15 eV of Gaussian smearing, from which the energies are extrapolated to none. r²SCAN+rVV10 (cutoff 450 eV) chose the structures. RPBE (420 eV) and PBEsol (420 eV) relaxed those again wherever they give a value, with no wider search. All are on r²SCAN+rVV10's lattice. In the DFT code each final energy had a search for lower electronic states with collinear spins, which doesn't try every magnetic order. There is no spin–orbit, zero-point or thermal term, and no vibrations were calculated. The free atom is in each method's lowest state, which needn't be the real atom's.", "search": "The learned potentials PET-MAD-S v1.6.0 and PET-OMat-S v1.0.0 (with D3) and a third one relaxed 450 random, grown and altered starts, and any that split or came within 4.3 Å of its periodic image was dropped. r²SCAN+rVV10 at 450 eV on a 2×2 k-mesh shifted off Γ began to relax 19 of their low structures, and went on with 7, of which 4 had the full settings. A potential also chose some of the relaxations' steps, but every structure here ends on DFT's own forces (at most 0.06 eV/Å, or 0.08 in the other relaxed methods).", "definitions": "A cluster is heaped if an atom sits on top of others, or stands over 1.2 Å above one and clearly further from the slab, so an upright one counts. Any other is called flat, and can be tilted, puckered or even three-dimensional. Either may be a saddle. One under which a bond of the slab has parted counts apart, as reacted. Reactions, alloying and defects weren't searched for. But for their difference, the energies are of the lower of flat and heaped, and a positive binding is a gain.", "known_errors": "This method missed our own marks against measurements. In r²SCAN+rVV10, dimers' binding on metals had a median error of 47% (0.09 eV; always guessing the measured median gives 34%), too strong in 6 of 14, with the right sign in 10 of 11 changes over 0.1 eV. Lone atoms' binding, nearly all on metals, had a median error of 26% (0.53 eV; always guessing the measured median gives 15%), too strong in 21 of 26, with the right sign in 48 of 62 changes over 0.1 eV. Whether the flat cluster of six is the lower gave the observed wetting in 50 of 59 pairs, and wrongly said 'wets' in 9 and 'does not wet' in 0, while guessing that metals alone are wetted gets 50. No nitride, silica or passivated face was among these. A search of twice the effort from another seed, on 25 random pairs of this sort, ended over 0.1 eV lower for 8 of 129 structures and as much higher for 1 (by at most 1.2 eV, or 11% of that one's binding against free atoms). It found 6 forms that the first hadn't, and missed 3. With a denser mesh (and a metal one layer thicker) or a wider sheet, the binding per atom of 12 clusters of four against free atoms moved by at most 0.09 eV (2%). Heaped less flat moved by at most 0.11 eV (10% of its mean size), but for one case whose new search missed the lowest heap, by 2.0 eV.", "doubts": ["Some of these results are doubtful; see the notes after them."], "energies_eV": {"heaped less flat, for the whole cluster (positive if flat is lower)": {"r²SCAN+rVV10": 1.47, "RPBE": 1.2, "PBEsol": 1.54}, "binding per atom, against lone adatoms": {"r²SCAN+rVV10": 0.35, "RPBE": 0.49, "PBEsol": 0.55}, "binding of the last atom, against a lone adatom": {"r²SCAN+rVV10": 0.54, "RPBE": 0.63, "PBEsol": 0.66}, "energy per atom over the bulk metal": {"r²SCAN+rVV10": 0.74, "RPBE": 0.76, "PBEsol": 0.73}, "binding per atom, against free atoms": {"r²SCAN+rVV10": 4.13, "RPBE": 4.05, "PBEsol": 5.1}, "binding against two clusters, of 2 and 2 atoms": {"r²SCAN+rVV10": 0.93, "RPBE": 0.92, "PBEsol": 1.1}}, "agreement_on_the_sign": {"heaped less flat, for the whole cluster (positive if flat is lower)": "all 3 methods agree", "binding per atom, against lone adatoms": "all 3 methods agree"}, "reacted_over_the_lowest_intact_in_r²SCAN+rVV10_eV": -0.4, "structures_in_r²SCAN+rVV10": {"surface_cell_ang": [[11.02, 0.0], [0.0, 11.02]], "flat": {"shape": "planar", "raised_atoms": 0, "distances_between_neighbours_ang": [2.62, 2.63, 2.78, 2.88, 3.17], "each_atom's_nearest_in_the_slab_ang": ["C 2.12, C 2.38", "C 2.07, C 2.12", "C 2.14, C 2.15", "C 2.06, C 2.26"], "heights_over_the_clean_slab's_highest_atom_but_H_ang": [2.01, 2.08, 1.95, 1.91], "largest_move_of_a_slab_atom_but_H_ang": 0.68, "bader_charge_e": 3.09, "atoms'_Hirshfeld_moments_muB": [-1.0, 0.5, 1.1, 1.1], "moment_of_the_cell_muB": 2.7, "work_function_eV": 3.15, "binding_within_the_cluster_lifted_off_and_frozen_eV": 5.47, "binding_of_that_frozen_cluster_to_the_slab_eV": 11.06, "distance_to_its_periodic_image_ang": 7.3, "atoms_from_its_middle_ang": ["Ti -0.59 1.12 0.02", "Ti 0.53 -1.24 0.10", "Ti 2.16 1.46 -0.04", "Ti -2.09 -1.34 -0.08"], "nearest_slab_atoms_ang": ["C -3.01 -0.86 -1.86", "C 1.10 0.13 -1.33", "C -0.54 -2.39 -1.34", "C -1.31 1.72 -1.88", "C 2.87 2.52 -1.77", "Ti -0.92 -0.37 -2.18", "Ti 3.43 0.37 -2.08", "Ti 0.76 2.25 -2.15", "Ti 1.73 -2.19 -2.08", "Ti -2.65 -3.07 -2.11"]}, "heaped": {"shape": "three-dimensional", "raised_atoms": 1, "distances_between_neighbours_ang": [2.54, 2.6, 2.66, 2.7, 2.7, 2.88], "each_atom's_nearest_in_the_slab_ang": ["C 2.10, C 2.13", "C 2.11, C 2.29", "C 3.94", "C 2.12, C 2.32"], "heights_over_the_clean_slab's_highest_atom_but_H_ang": [2.02, 1.95, 4.01, 1.94], "largest_move_of_a_slab_atom_but_H_ang": 0.61, "bader_charge_e": 2.35, "atoms'_Hirshfeld_moments_muB": [0.0, 0.8, 1.9, -0.6], "moment_of_the_cell_muB": 1.9, "work_function_eV": 3.4, "binding_within_the_cluster_lifted_off_and_frozen_eV": 6.54, "binding_of_that_frozen_cluster_to_the_slab_eV": 8.52, "distance_to_its_periodic_image_ang": 8.3, "atoms_from_its_middle_ang": ["Ti 0.87 1.32 -0.46", "Ti 0.80 -1.37 -0.53", "Ti -0.08 -0.17 1.53", "Ti -1.60 0.23 -0.54"], "nearest_slab_atoms_ang": ["C 1.87 0.13 -1.88", "C 0.30 -2.32 -2.35", "C -2.29 -0.60 -2.37", "C -0.60 1.79 -1.93", "Ti 1.60 2.45 -2.62", "Ti -0.18 -0.23 -2.66", "Ti -2.77 1.57 -2.61", "Ti 2.49 -1.94 -2.61"]}, "reacted": {"shape": "planar", "distances_between_neighbours_ang": [2.71, 2.71, 2.72, 2.72], "each_atom's_nearest_in_the_slab_ang": ["C 2.06, C 2.17", "C 2.06, C 2.17", "C 2.08, C 2.29", "C 2.08, C 2.29"], "heights_over_the_clean_slab's_highest_atom_but_H_ang": [2.0, 2.0, 2.0, 2.0], "slab_bonds_parted": {"C–Ti": 1}, "largest_move_of_a_slab_atom_but_H_ang": 0.97, "bader_charge_e": 3.01, "atoms'_Hirshfeld_moments_muB": [0.7, 0.7, 1.4, 1.4], "moment_of_the_cell_muB": 4.8, "work_function_eV": 3.08, "distance_to_its_periodic_image_ang": 7.9, "atoms_from_its_middle_ang": ["Ti -0.99 -1.48 0.00", "Ti 0.99 1.48 0.00", "Ti -1.70 1.14 0.00", "Ti 1.70 -1.14 0.00"], "nearest_slab_atoms_ang": ["C 0.00 0.00 -1.04", "C -2.52 1.68 -1.84", "C 2.51 -1.68 -1.84", "C -1.68 -2.51 -1.79", "C 1.68 2.51 -1.79", "Ti 2.26 0.46 -2.13", "Ti -2.26 -0.46 -2.13", "Ti 0.45 -2.26 -2.13", "Ti -0.45 2.26 -2.13"]}}, "lone_adatom": {"binding_against_the_free_atom_eV": {"r²SCAN+rVV10": 3.78, "RPBE": 3.57, "PBEsol": 4.55}, "in_r²SCAN+rVV10": {"each_atom's_nearest_in_the_slab_ang": ["C 2.07, C 2.07"], "heights_over_the_clean_slab's_highest_atom_but_H_ang": [1.73], "largest_move_of_a_slab_atom_but_H_ang": 0.27, "bader_charge_e": 1.08, "atoms'_Hirshfeld_moments_muB": [1.4], "moment_of_the_cell_muB": 1.8, "work_function_eV": 3.48}}, "free_atom's_unpaired_electrons": {"r²SCAN+rVV10": 4.0, "RPBE": 3.7, "PBEsol": 4.0}, "bulk_metal_cohesive_energy_eV": {"r²SCAN+rVV10": 4.87, "RPBE": 4.81, "PBEsol": 5.82}, "clean_slab_in_r²SCAN+rVV10": {"work_function_eV": 4.5}, "other_runs": "Those of the lone adatom, the clean slab and the other references are in this pair's record of two atoms, and each smaller cluster's in its own.", "notes_on_the_results": {"doubts": ["With 4 Ti a reacted structure lies lower in r²SCAN+rVV10, so the intact ones that the energies use are only metastable.", "The program questioned the state or energy of the heaped cluster of 3 in RPBE (reoriented_spins)."]}, "run_times": ["relaxations with a learned potential, and not DFT, 5 runs (108 atoms): 1 to 16 s each on one shared H100.", "search for a cluster's structures on the learned potential PET-MAD-S v1.6.0 (108 atoms): 724 s on 8 vCPUs (AMD EPYC).", "search for a cluster's structures on the learned potential PET-OMat-S v1.0.0 (108 atoms): 337 s on 8 vCPUs (Intel Xeon).", "r²SCAN+rVV10 points of a first look at a cluster, in the DFT code, 10 runs (108 atoms): 236 to 1,199 s each on 16 vCPUs (AMD EPYC, AMD EPYC 9755, Intel Xeon, Intel Xeon 6975P-C).", "r²SCAN+rVV10 points of a first look at a cluster (first steps chosen on PET-MAD-S v1.6.0, corrected to them), in the DFT code, 4 runs (108 atoms): 239 to 308 s each on 16 vCPUs (AMD EPYC 9755, Intel Xeon, Intel Xeon 6975P-C).", "r²SCAN+rVV10 points of a first look at a cluster (first steps chosen on PET-OMat-S v1.0.0, corrected to them), in the DFT code, 5 runs (108 atoms): 290 to 1,514 s each on 16 vCPUs (AMD EPYC, AMD EPYC 9755, Intel Xeon).", "r²SCAN+rVV10 points that relax a cluster (first steps chosen on PET-OMat-S v1.0.0, corrected to them), in the DFT code (108 atoms): 1,615 s on 16 vCPUs (AMD EPYC 9755).", "r²SCAN+rVV10 points that relax a cluster, with the search for lower states (first steps chosen on PET-OMat-S v1.0.0, corrected to them), in the DFT code, 3 runs (108 atoms): 855 to 1,529 s each on 32 vCPUs (AMD EPYC, Intel Xeon).", "r²SCAN+rVV10 points that relax a cluster, with the search for lower states, in the DFT code (108 atoms): 1,096 s on 32 vCPUs (Intel Xeon).", "RPBE points that relax a cluster, with the search for lower states (first steps chosen on PET-OMat-S v1.0.0, corrected to them), in the DFT code (108 atoms): 1,266 s on 32 vCPUs (Intel Xeon).", "PBEsol points that relax a cluster, with the search for lower states (first steps chosen on PET-OMat-S v1.0.0, corrected to them), in the DFT code (108 atoms): 356 s on 32 vCPUs (AMD EPYC).", "r²SCAN+rVV10 single points of a cluster lifted off its slab, with the search for lower states, in the DFT code, 2 runs (4 atoms): 519 to 1,048 s each on 8 vCPUs (AMD EPYC, Intel Xeon).", "RPBE points that relax a cluster, with the search for lower states, in the DFT code (108 atoms): 291 s on 32 vCPUs (AMD EPYC).", "PBEsol points that relax a cluster, with the search for lower states, in the DFT code (108 atoms): 474 s on 32 vCPUs (Intel Xeon)."]}